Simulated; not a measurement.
{"formula": "Cs2LiTiSb2", "space_group": "Ibam", "property": "band gap", "method": {"name": "HSE06, without phonons or spin–orbit coupling, but for the values that name the coupling", "program": "dft", "known_error": "In our tests on 44 magnetic insulators of 3d metals, HSE06 missed the measured gap, mostly an edge of absorption, by 0.7 eV on average, and was usually too wide."}, "notes": ["Whether the gap is direct is judged in the zone of the magnetic cell, which is twice as large as the crystal's primitive cell and folds its bands.", "HSE06 can hold up moments and open a false gap in a compound that is really a metal, as many with one d electron or a mixed valence are.", "That is with the moments along c, and is only an estimate, since a magnet's band edges may be other states in the two methods.", "The remaining notes are on the crystal's structure and ground state.", "r²SCAN+rVV10 can choose the wrong magnetic order, or give one to a crystal that really has none."], "structure": {"cell": {"a": 7.011, "b": 17.256, "c": 6.854}, "sites": [["Cs", "8j", 0.2232, 0.1789, 0], ["Li", "4a", 0, 0, 0.25], ["Ti", "4b", 0.5, 0, 0.25], ["Sb", "8j", 0.2287, 0.4157, 0]], "relaxed_in": "r²SCAN+rVV10", "starting_structure": "a guess, made by putting other elements into another crystal's structure, and relaxing or resizing it with learned potentials"}, "values": {"band_gap_eV": 1.34, "gap_type": "direct", "least_direct_gap_eV": 1.34, "band_gap_with_spin_orbit_eV": 1.34}, "ground_state": {"method": "r²SCAN+rVV10", "program": "dft", "energy_above_hull_meV_per_atom": 0, "band_gap_eV": 0.68, "band_gap_with_spin_orbit_eV": 0.68, "magnetic_order": "antiferromagnetic"}, "notes_on_the_results": {"notes": ["Spin–orbit coupling doesn't change the gap in r²SCAN+rVV10 on this structure, and so is taken not to change HSE06's."]}, "run_times": {"this_property": ["HSE06 single point with band energies (24 atoms, 15 k-points, bands at 6 k-points, spin-polarised): 2.1 min on 32 vCPUs (Intel Xeon)."]}}